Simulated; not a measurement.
{"property": "local vibrational modes of a defect", "host": "α-quartz SiO₂", "formula": "SiO2", "defect": "C on a site of O", "symbol": "C_O", "charge": "-2", "space_group_of_the_host": "P3_221", "series": ["Local modes of an atom on a site of O in α-quartz SiO₂", "Local modes of C_O in α-quartz SiO₂, by charge", "Local modes of C_O(-2) across hosts"], "method": "Every value is calculated by DFT, and not measured, in the plane-wave PAW program VASP 6.6.1, and is in the meta-GGA r²SCAN unless it's under another method's name. The cell has 72 sites, on the lattice of r²SCAN in our DFT code, with one mean-value k-point, a cutoff of 500 eV and the PAW files C_GW_new, O_GW_new and Si. Its charge has a uniform background, and its forces no correction for that. Each run began with a rough one in PBEsol, from neutral atoms, whose mismatch in charge can set off a BRMIX warning there. The form and spin that it starts from were the lowest at this charge in HSE06, in a search of many sites, shapes and spins in our DFT code, on an earlier build, in which this charge is stable for some Fermi levels. That leaves out states whose carrier spreads into the host's bands. Such a search misses a lower form in about 4% of cases. r²SCAN relaxed that start, and moved the light atom (C#1) by ±0.02 Å along three axes. The other force constants began as the perfect supercell's in r²SCAN, with guessed springs for new bonds. Those that a local mode needs were then calculated, by further moves along it, until at least 95% of it lay along calculated moves. That analysis is by our own code. To compare methods, the screened hybrid HSE06 and the GGAs PBEsol and RPBE were each set to relax the defect in that cell, and to move it there along the highest of those modes, up to three (only the highest of a degenerate set), allowing for a small change in their shape. All keep that one lattice. Each method's own would change its values. There is no dispersion term, spin–orbit coupling, temperature or zero-point expansion of the lattice.", "lab_check": "For modes of heavier atoms, r²SCAN passed a check against 45 measured lines in semiconductors, with none in an oxide. It found no mode for one. Its harmonic values of the rest were 2.0% off on average and 9% at worst, and its changes between defects in one host were 8% off, with the right sign in 269 of the 270 that were over 3%. HSE06 was about 2% off, and PBEsol and RPBE 3 to 4% too low. Over both H and heavier atoms, 45 isotope shifts were 4.6% off. Most of the measured lines were read in abstracts, reviews and tables, and no mode in a gap of the host's bands was among them.", "known_error": "In 95 defects in oxides, nitrides and other crystals with wide gaps, a cell of about twice this size changed local modes by 0.5% on average and 2.6% at most, but for one that relaxed otherwise. A 2×2×2 k-mesh changed those of about 120 defects by 0.2% on average and 3% at most. Harder PAW files at 950 eV changed 115 defects' modes by 0.5% on average and 7% at most. Moving every atom changed three defects' by at most 0.2%. A mode near a band's edge can count as local in one cell and not in another, and one can be missed if it's weakly localised, above all in a gap, or if it lies mostly on a displaced neighbour. Under 1,000 cm⁻¹ HSE06's values, which come from its forces, are now and then rough. ", "definitions": "A local mode here lies outside the perfect crystal's phonon bands (over 1% above their top, or in a gap and 2.5% clear of them), and has at least 30% of its kinetic energy on the light atoms and their neighbours. The defect's other atoms may have modes of their own, which are given apart, and only where they were calculated and lie over 2% above the bands. The point group is that of the atoms within about 3 Å of the defect, to 0.05 Å. Modes that it makes degenerate are given as one, at their mean, since the cell's shape and its k-points can split them, and can lower the point group too. Wavenumbers are harmonic unless they're called anharmonic, and are for each element's commonest isotope. Whether a mode shows in infrared absorption or Raman scattering isn't calculated. A light atom's force constants and own wavenumbers are with every other atom held, along its three principal axes, and aren't lines of a spectrum. Its quartiles are those of the wavenumbers among which its kinetic energy along that axis is shared once all atoms move. Inside the host's bands these are rough, since they rest mostly on the perfect crystal's force constants, and are no sharp lines. A small v is a vacancy.", "notes": ["RPBE has no value for a mode that may mix strongly with others in that method, or that it found unstable."], "structure_in_r²SCAN": {"shape": "One Si lies between the sites, with 3 O at 1.63 to 1.65 Å and 1 C at 1.78 Å. One C lies 0.48 Å from a 2-fold site of O, with 3 Si at 1.75 to 1.78 Å. A 4-fold site of Si is empty, 1.37 Å from the Si and 3.14 Å from the C. Those two atoms are 1.78 Å apart.", "point_group": "C1", "atoms_Å": {"C#1": "0.000 0.000 0.000", "Si#2": "-0.940 0.359 -1.432", "Si#3": "0.547 -1.624 0.383", "Si#4": "0.367 1.255 1.206", "Si#5": "-1.989 2.520 0.203", "O#6": "-0.510 2.602 0.820"}, "largest_force_left_eV/Å": 0.008}, "electrons_in_r²SCAN": {"net_spin_μB": 0, "least_gap_within_one_spin_at_the_k_point_eV": 4.13, "energies_of_other_net_spins_above_it_unrelaxed_eV": {"2 μB": 4.59}}, "top_of_the_host's_phonon_bands_in_r²SCAN": "1226 cm⁻¹, from the force constants of a perfect cell of 144 sites. Those lack the long-range field of the longest longitudinal optical waves, which may lie higher, or in a gap. Without that field a gap among the optical bands can also close, and a mode in it then isn't listed.", "local_modes": [{"r²SCAN_wavenumber_cm⁻¹": 1013, "degeneracy": 1, "lies": "in the gap between the host's phonon bands, from 861 to 1062 cm⁻¹", "shares_of_its_kinetic_energy": {"C#1": 0.49, "O#6": 0.17, "Si#4": 0.07, "Si#5": 0.06, "Si#3": 0.04, "Si#2": 0.03}, "moves_for_a_longest_of_1": {"C#1": "-0.12 -0.83 -0.54", "Si#2": "0.05 0.07 0.12", "Si#3": "-0.01 0.19 0.00", "Si#4": "-0.01 0.21 0.13", "Si#5": "-0.22 0.02 -0.08", "O#6": "0.45 -0.11 0.21"}, "changes_of_bonds_with_those_moves": {"C#1–Si#2": -0.45, "C#1–Si#3": -0.8, "C#1–Si#4": 1.21}, "direction_of_C#1's_move": "57° from the c axis", "isotopes_in_r²SCAN": [{"change": "¹³C in place of ¹²C at C#1", "no_value": "It then mixes with other modes, or no longer counts as local."}, {"change": "¹⁸O in place of ¹⁶O at O#6", "no_value": "It then mixes with other modes, or no longer counts as local."}], "by_method_cm⁻¹": {"r²SCAN": 1013, "HSE06": 1024, "PBEsol": 995}, "methods'_range_as_%_of_their_mean": 2.8}], "light_atoms_in_r²SCAN": [{"atom": "C#1", "neighbours_Å": {"Si#2": 1.75, "Si#3": 1.756, "Si#4": 1.779}, "principal_axes": [{"axis": "-0.50 0.53 -0.68", "force_constant_eV/Å²": 46.5, "own_wavenumber_cm⁻¹": 1026, "quartiles_cm⁻¹": [1070, 1100, 1140]}, {"axis": "-0.13 -0.83 -0.55", "force_constant_eV/Å²": 39.4, "own_wavenumber_cm⁻¹": 945, "quartiles_cm⁻¹": [1010, 1010, 1040]}, {"axis": "0.86 0.19 -0.48", "force_constant_eV/Å²": 7.17, "own_wavenumber_cm⁻¹": 403, "quartiles_cm⁻¹": [260, 430, 500]}]}], "bonds_by_method_Å": {"mean from C#1 to Si#2, Si#3 and Si#4": {"r²SCAN": 1.761, "HSE06": 1.759, "PBEsol": 1.766, "RPBE": 1.767}}, "host_crystal": {"primitive_cell_Å": ["4.9192 0.0000 0.0000", "-2.4596 4.2602 0.0000", "0.0000 0.0000 5.4160"], "supercell_matrices": {"72 sites": [[-1, -2, -1], [1, 2, -1], [2, 0, -1]]}}, "run_times": ["r²SCAN relaxation, force constants and local modes, in VASP, in the small cell (72 atoms): 1,747 s on 16 vCPUs (Intel Xeon).", "HSE06 relaxation and displacements, in VASP, in the small cell (72 atoms): 1,451 s on 16 vCPUs (Intel Xeon).", "PBEsol relaxation and displacements, in VASP, in the small cell (72 atoms): 370 s on 16 vCPUs (Intel Xeon).", "RPBE relaxation and displacements, in VASP, in the small cell (72 atoms): 387 s on 16 vCPUs (AMD EPYC).", "r²SCAN single point at another spin, in VASP, in the small cell (72 atoms): 293 s on 16 vCPUs (AMD EPYC)."]}